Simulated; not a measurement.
{"material": "Pmc2₁ ScAlN₂(010) [wurtzite (10-10)] on Cmcm SnSe(010)", "family": "junctions of semiconductors and insulators", "design": {"substrate": "SnSe Cmcm", "film": "ScAlN2", "fit": 1}, "method": "One abrupt interface between two stoichiometric slabs in vacuum, at 0 K, with the film strained to the substrate. Indices are on the axes of each space group's standard setting. Each crystal was relaxed beforehand in r²SCAN+rVV10 in VASP. The learned potential PET-MAD ranked its faces and endings, and with D3 chose the arrangement, and but for magnetic metals and some other magnets set the film's thinning and inner displacements and each slab's far face, which DFT holds as they are. r²SCAN+rVV10 in our DFT code (PAW, 480 eV, dipole correction) relaxed up to 6 Å on each side of the interface, and the same atoms of each slab alone, for up to three pairs of endings. The values are those of the pair with the highest work of separation less the cost of its two cuts, which is the potential's less what the bare slabs gain in DFT. Band edges are those of the unstrained bulk crystals in HSE06, plus any spin–orbit shift from r²SCAN in VASP, lined up by the atoms' potentials in each slab's middle, and followed to the interface along any field there.", "check_against_measurements": {"summary": "The valence offsets were compared with published measurements on 103 pairs, whatever face was measured, and the conduction offsets on 40, many of them derived from measured gaps. They were 0.91 and 0.93 eV off (root mean square). Half of the valence offsets were within 0.38 eV, but 19 missed by over 1 eV, and the worst by 3.9 eV. Sorted afterwards, those with a face that is said to be made neutral by a partly filled plane, or with a warning of a field, did no better than predicting no change, and those with a gap of over 6 eV were about 1.2 eV off. The work and the dipole are unchecked. About a fifth of the library was added after this comparison: most of its magnets, ordered alloys and semimetals, every crystal of over 24 atoms, and those with Pr, Nd or a noble gas.", "properties": {"valence offset": {"bar": "missed, with a mean error in a change of 0.92 eV, against a bar of 0.35 and 1.76 for predicting no change", "least_change_taken_as_resolved": "0.95 eV"}, "conduction offset": {"bar": "missed, with a mean error in a change of 0.70 eV, against a bar of 0.35 and 1.42 for predicting no change", "least_change_taken_as_resolved": "0.95 eV"}}}, "known_limit": "Our DFT code often warns that a k-mesh, which is shifted off Γ, lacks the crystal's symmetry. For 107 bulk crystals with that warning, the HSE06 gaps were within 0.1 eV of VASP's. Its effect on the slabs is untested.", "warnings": ["Under this face, ScAlN₂'s ordered cell has planes with unlike shares of Sc and Al, where a random alloy's are alike. So its bare levels and the values belong to this ordering and ending, and needn't be the alloy's.", "ScAlN₂ is a small ordered cell, which stands for a crystal whose mixed atoms are usually disordered. Its gap and band edges may differ from a random one's by a few tenths of an eV.", "Nothing tests how far the two crystals would react in time, or whether this interface could be grown. Other faces, endings or oxygen contents can give very different values."], "caution": "Some of these results are doubtful; see the notes after them.", "substrate": {"formula": "SnSe", "space_group": "Cmcm", "lattice_lengths_A": [4.255, 11.738, 4.228], "face": "(010)", "cells_in_the_ending": 1, "outer_planes_before_relaxing": "SnSe, SnSe at 2.8 Å", "on_the_relaxed_bare_face": "each element's outermost atom lies at a depth of 0.0 Å for Sn and 0.2 Å for Se", "hse06_gap_eV": 0.49, "r2scan_rvv10_gap_without_spin_orbit_coupling_eV": 0.32, "spin_orbit_coupling_included": true, "bare_ionisation_energy_eV": 4.45, "bare_electron_affinity_eV": 3.96}, "film": {"formula": "ScAlN2", "space_group": "Pmc2_1", "lattice_lengths_A": [3.322, 5.916, 4.934], "face": "(010)", "cells_in_the_ending": 1, "outer_planes_before_relaxing": "ScN, AlN at 1.0 Å, AlN at 2.8 Å", "on_the_relaxed_bare_face": "each element's outermost atom lies at a depth of 0.0 Å for Sc, 0.0 Å for N and 1.0 Å for Al", "note": "The lattice lengths are the unstrained crystal's, and the bare levels the strained film's.", "hse06_gap_eV": 4.21, "r2scan_rvv10_gap_without_spin_orbit_coupling_eV": 3.37, "spin_orbit_coupling_included": false, "bare_ionisation_energy_eV": 4.62, "bare_electron_affinity_eV": 0.41}, "fit": "6 cells of ScAlN₂(010) on 5 of SnSe(010), with [001] along [10-2], in 90.0 Å² and 272 atoms; the film is strained by −4.0% and −4.7% in the plane and +4.3% along its normal", "values": {"valence_offset_eV": -1.68, "conduction_offset_eV": 2.04, "work_of_separation_J_per_m2": 1.27, "shortest_distance_across_A": 2.19, "interface_dipole_eV": -1.5, "alignment": "straddling (type I), with the lower conduction edge in SnSe and the higher valence edge in SnSe"}, "standard_errors": {}, "definitions": {"valence_offset_eV": "The film's valence edge less the substrate's.", "conduction_offset_eV": "The film's conduction edge less the substrate's.", "work_of_separation_J_per_m2": "The energy to part the interface into two relaxed slabs, with the film still strained.", "shortest_distance_across_A": "The shortest distance between an atom of the substrate and one of the film.", "interface_dipole_eV": "How far joining raises the film's levels against the substrate's, from where a common vacuum level puts them."}, "search": ["the learned potential PET-MAD, with D3's dispersion, relaxed 32 placings, and has a work of separation of 1.27 J/m² for this one", "SnSe ends, before relaxing and in one cell of its face, in SnSe, SnSe at 2.8 Å", "ScAlN₂ ends, before relaxing and in one cell of its face, in ScN, AlN at 1.0 Å, AlN at 2.8 Å", "ScAlN₂'s indices are on its ordered cell's axes, and its (010) is the (10-10) face of its parent wurtzite"], "other_endings": [], "bonding": "shortest distance across 2.19 Å (N–Sn, the film's atom first); contacts within 1.17 times their covalent radii and 0.7 Å of both atoms' shortest: N–Sn 3.3 per nm² at 2.19 Å, Sc–Se 6.7 per nm² at 2.75–3.19 Å, Sc–Sn 2.2 per nm² at 2.99–3.01 Å", "structure": {"cell_A": [[-8.457, 4.255, 0.0], [-4.228, -8.51, 0.0], [0.0, 0.0, 60.48]], "symbols": "Sn Se Se Sn Sn Se Se Sn Sn Se Se Sn Sn Se Se Sn Sn Se Se Sn Sn Se Se Sn Sn Se Se Sn Sn Se Se Sn Sn Se Se Sn Sn Se Se Sn Sn Se Se Sn Sn Se Se Sn Sn Se Se Sn Sn Se Se Sn Sn Se Se Sn Sn Se Se Sn Sn Se Se Sn Sn Se Se Sn Sn Se Se Sn Sn Se Se Sn Sc N Al N N Al N Sc Sc N Al N N Al N Sc Sc N Al N N Al N Sc Sc N Al N N Al N Sc Sc N Al N N Al N Sc Sc N Al N N Al N Sc Sc N Al N N Al N Sc Sc N Al N N Al N Sc Sc N Al N N Al N Sc Sc N Al N N Al N Sc Sc N Al N N Al N Sc Sc N Al N N Al N Sc Sc N Al N N Al N Sc Sc N Al N N Al N Sc Sc N Al N N Al N Sc Sc N Al N N Al N Sc Sc N Al N N Al N Sc Sc N Al N N Al N Sc Sc N Al N N Al N Sc Sc N Al N N Al N Sc Sc N Al N N Al N Sc Sc N Al N N Al N Sc Sc N Al N N Al N Sc Sc N Al N N Al N Sc", "substrate_atoms": 80, "positions_from_the_learned_potential_A": [[-7.54, -4.42, 7.43], [-5.26, -2.2, 7.68], [-7.38, -4.33, 10.13], [-5.44, -2.32, 10.38], [-7.4, -2.13, 13.37], [-5.29, -4.26, 13.61], [-7.4, -2.13, 16.07], [-5.29, -4.26, 16.32], [-7.4, -4.26, 19.24], [-5.29, -2.13, 19.48], [-7.4, -4.26, 21.94], [-5.29, -2.13, 22.19], [-6.78, -2.2, 25.19], [-5.0, 0.05, 25.38], [-7.13, -2.05, 27.93], [-4.34, -4.12, 28.81], [-7.54, -0.17, 7.43], [-5.26, 2.06, 7.68], [-7.38, -0.08, 10.13], [-5.44, 1.94, 10.38], [-7.4, 2.13, 13.37], [-5.29, 0.0, 13.61], [-7.4, 2.13, 16.07], [-5.29, 0.0, 16.32], [-7.4, 0.0, 19.24], [-5.29, 2.13, 19.48], [-7.4, 0.0, 21.94], [-5.29, 2.13, 22.19], [-7.03, 2.67, 25.12], [-9.23, -4.08, 25.32], [-7.0, 2.26, 27.85], [-5.22, 0.11, 27.95], [-3.31, -4.42, 7.43], [-9.49, 2.06, 7.68], [-3.16, -4.33, 10.13], [-1.21, -2.32, 10.38], [-3.17, -2.13, 13.37], [-9.51, 0.0, 13.61], [-3.17, -2.13, 16.07], [-9.51, 0.0, 16.32], [-3.17, -4.26, 19.24], [-1.06, -2.13, 19.48], [-3.17, -4.26, 21.94], [-1.06, -2.13, 22.19], [-2.7, -1.77, 25.08], [-0.8, 0.17, 25.56], [-2.85, -2.06, 27.77], [-8.86, 0.15, 27.94], [-3.31, -0.17, 7.43], [-5.26, -6.45, 7.68], [-3.16, -0.08, 10.13], [-5.44, -6.57, 10.38], [-7.4, -6.38, 13.37], [-1.06, 0.0, 13.61], [-7.4, -6.38, 16.07], [-1.06, 0.0, 16.32], [-3.17, 0.0, 19.24], [-5.29, -6.38, 19.48], [-3.17, 0.0, 21.94], [-5.29, -6.38, 22.19], [-6.71, -6.14, 25.12], [-4.94, -4.22, 25.55], [-7.32, -6.43, 28.3], [-1.45, 0.02, 28.89], [-11.76, -4.42, 7.43], [-9.49, -2.2, 7.68], [-11.61, -4.33, 10.13], [-9.67, -2.32, 10.38], [-3.17, -6.38, 13.37], [-9.51, -4.26, 13.61], [-3.17, -6.38, 16.07], [-9.51, -4.26, 16.32], [-11.63, -4.26, 19.24], [-9.51, -2.13, 19.48], [-11.63, -4.26, 21.94], [-9.51, -2.13, 22.19], [-10.97, -1.95, 25.21], [-9.12, 0.08, 25.38], [-11.04, -1.91, 28.31], [-9.19, -4.12, 28.6], [-7.01, 0.07, 53.05], [-9.36, 1.25, 53.03], [-9.77, -0.31, 52.07], [-8.05, -1.18, 51.9], [-10.15, -0.12, 50.23], [-3.38, -3.53, 50.09], [-7.19, 0.16, 49.09], [-9.12, 1.14, 49.04], [-7.01, 0.07, 46.95], [-9.31, 1.23, 46.89], [-9.73, -0.34, 45.87], [-8.04, -1.19, 45.74], [-10.15, -0.12, 44.08], [-3.38, -3.53, 43.95], [-7.19, 0.16, 42.93], [-9.12, 1.13, 42.87], [-7.01, 0.07, 40.78], [-9.31, 1.23, 40.72], [-9.73, -0.34, 39.7], [-8.04, -1.19, 39.57], [-10.15, -0.12, 37.91], [-3.38, -3.53, 37.78], [-7.19, 0.16, 36.76], [-9.12, 1.13, 36.7], [-6.34, 1.5, 34.9], [-8.58, 2.62, 34.85], [-9.06, 1.09, 33.7], [-7.36, 0.24, 33.67], [-9.42, 1.29, 31.86], [-2.68, -2.12, 31.71], [-6.38, 1.54, 30.96], [-8.17, 2.42, 30.69], [-2.78, -2.06, 53.05], [-5.13, -0.88, 53.03], [-5.54, -2.44, 52.07], [-3.82, -3.31, 51.9], [-5.92, -2.25, 50.23], [-7.61, -1.4, 50.09], [-2.96, -1.97, 49.09], [-4.89, -0.99, 49.04], [-2.78, -2.06, 46.95], [-5.08, -0.9, 46.89], [-5.5, -2.47, 45.87], [-3.81, -3.31, 45.74], [-5.93, -2.25, 44.08], [-7.61, -1.4, 43.95], [-2.96, -1.97, 42.93], [-4.89, -1.0, 42.87], [-2.78, -2.06, 40.78], [-5.08, -0.9, 40.72], [-5.5, -2.47, 39.7], [-3.81, -3.31, 39.57], [-5.93, -2.25, 37.91], [-7.61, -1.4, 37.78], [-2.96, -1.97, 36.76], [-4.89, -1.0, 36.7], [-2.11, -0.65, 34.9], [-4.34, 0.47, 34.84], [-4.74, -1.08, 33.73], [-3.04, -1.94, 33.56], [-5.22, -0.86, 31.97], [-6.92, 0.02, 31.92], [-2.37, -0.45, 30.82], [-4.32, 0.53, 30.79], [-8.42, -2.77, 53.05], [-10.77, -1.59, 53.03], [-11.18, -3.15, 52.07], [-9.45, -4.02, 51.9], [-11.56, -2.96, 50.23], [-4.79, -6.36, 50.09], [-8.6, -2.68, 49.09], [-10.53, -1.7, 49.04], [-8.42, -2.77, 46.95], [-10.72, -1.61, 46.89], [-11.14, -3.18, 45.87], [-9.45, -4.02, 45.74], [-11.56, -2.96, 44.08], [-4.79, -6.37, 43.95], [-8.6, -2.68, 42.93], [-10.53, -1.71, 42.87], [-8.42, -2.77, 40.78], [-10.72, -1.61, 40.72], [-11.14, -3.18, 39.7], [-9.45, -4.02, 39.57], [-11.56, -2.96, 37.91], [-4.79, -6.37, 37.78], [-8.6, -2.68, 36.76], [-10.53, -1.71, 36.7], [-7.74, -1.33, 34.9], [-9.99, -0.22, 34.85], [-10.4, -1.78, 33.77], [-8.72, -2.64, 33.65], [-10.83, -1.55, 32.01], [-4.06, -4.93, 31.91], [-7.88, -1.28, 30.95], [-9.75, -0.38, 30.74], [-4.19, -4.89, 53.05], [-6.54, -3.72, 53.03], [-6.95, -5.28, 52.07], [-5.23, -6.15, 51.9], [-7.33, -5.08, 50.23], [-9.02, -4.24, 50.09], [-4.37, -4.8, 49.09], [-6.3, -3.83, 49.04], [-4.19, -4.9, 46.95], [-6.49, -3.74, 46.89], [-6.91, -5.3, 45.87], [-5.22, -6.15, 45.74], [-7.34, -5.09, 44.08], [-9.02, -4.24, 43.95], [-4.37, -4.81, 42.93], [-6.3, -3.83, 42.87], [-4.19, -4.9, 40.78], [-6.49, -3.74, 40.72], [-6.91, -5.3, 39.7], [-5.22, -6.15, 39.57], [-7.34, -5.09, 37.91], [-9.02, -4.24, 37.78], [-4.37, -4.81, 36.76], [-6.3, -3.83, 36.7], [-3.51, -3.46, 34.89], [-5.74, -2.33, 34.84], [-6.22, -3.88, 33.73], [-4.53, -4.72, 33.66], [-6.65, -3.68, 31.93], [-8.37, -2.85, 31.85], [-3.72, -3.43, 30.79], [-5.88, -2.28, 30.71], [-9.83, -5.6, 53.05], [-12.18, -4.43, 53.03], [-8.36, 2.52, 52.07], [-6.64, 1.65, 51.9], [-8.74, 2.72, 50.23], [-1.97, -0.69, 50.09], [-10.01, -5.51, 49.09], [-11.94, -4.54, 49.04], [-9.83, -5.61, 46.95], [-12.12, -4.45, 46.89], [-8.32, 2.5, 45.87], [-6.63, 1.65, 45.74], [-8.74, 2.71, 44.08], [-1.97, -0.7, 43.95], [-10.01, -5.51, 42.93], [-11.94, -4.54, 42.87], [-9.83, -5.61, 40.78], [-12.12, -4.45, 40.72], [-8.32, 2.5, 39.7], [-6.63, 1.65, 39.57], [-8.74, 2.71, 37.91], [-1.97, -0.7, 37.78], [-10.01, -5.51, 36.76], [-11.94, -4.54, 36.7], [-9.15, -4.18, 34.92], [-11.39, -3.06, 34.86], [-11.83, -4.62, 33.74], [-10.13, -5.44, 33.65], [-8.05, 4.03, 31.95], [-5.51, -7.85, 31.91], [-9.42, -4.06, 30.79], [-11.42, -3.04, 30.79], [-5.6, -7.73, 53.05], [-7.95, -6.55, 53.03], [-4.13, 0.4, 52.07], [-2.41, -0.47, 51.9], [-4.51, 0.59, 50.23], [-6.2, 1.44, 50.09], [-5.78, -7.64, 49.09], [-7.71, -6.66, 49.04], [-5.6, -7.73, 46.95], [-7.9, -6.58, 46.89], [-4.09, 0.37, 45.87], [-2.4, -0.48, 45.74], [-4.52, 0.58, 44.08], [-6.2, 1.43, 43.95], [-5.78, -7.64, 42.93], [-7.71, -6.67, 42.87], [-5.6, -7.73, 40.78], [-7.9, -6.58, 40.72], [-4.09, 0.37, 39.7], [-2.4, -0.48, 39.57], [-4.52, 0.58, 37.91], [-6.2, 1.43, 37.78], [-5.78, -7.64, 36.76], [-7.71, -6.67, 36.7], [-4.93, -6.3, 34.92], [-7.16, -5.18, 34.86], [-7.59, -6.73, 33.77], [-5.91, -7.59, 33.68], [-7.99, -6.45, 31.99], [-9.7, -5.62, 31.86], [-5.0, -6.28, 30.97], [-6.82, -5.36, 30.77]], "relaxed_positions_A": [[-7.54, -4.42, 7.43], [-5.26, -2.2, 7.68], [-7.38, -4.33, 10.13], [-5.44, -2.32, 10.38], [-7.4, -2.13, 13.37], [-5.29, -4.26, 13.61], [-7.4, -2.13, 16.07], [-5.29, -4.26, 16.32], [-7.4, -4.26, 19.24], [-5.29, -2.13, 19.48], [-7.4, -4.26, 21.94], [-5.29, -2.13, 22.19], [-6.87, -2.2, 25.16], [-5.04, 0.04, 25.38], [-7.16, -2.06, 27.93], [-4.37, -4.13, 28.82], [-7.54, -0.17, 7.43], [-5.26, 2.06, 7.68], [-7.38, -0.08, 10.13], [-5.44, 1.94, 10.38], [-7.4, 2.13, 13.37], [-5.29, 0.0, 13.61], [-7.4, 2.13, 16.07], [-5.29, 0.0, 16.32], [-7.4, 0.0, 19.24], [-5.29, 2.13, 19.48], [-7.4, 0.0, 21.94], [-5.29, 2.13, 22.19], [-7.09, 2.63, 25.09], [-9.29, -4.09, 25.27], [-7.03, 2.24, 27.85], [-5.27, 0.09, 27.97], [-3.31, -4.42, 7.43], [-9.49, 2.06, 7.68], [-3.16, -4.33, 10.13], [-1.21, -2.32, 10.38], [-3.17, -2.13, 13.37], [-9.51, 0.0, 13.61], [-3.17, -2.13, 16.07], [-9.51, 0.0, 16.32], [-3.17, -4.26, 19.24], [-1.06, -2.13, 19.48], [-3.17, -4.26, 21.94], [-1.06, -2.13, 22.19], [-2.77, -1.79, 25.07], [-0.84, 0.17, 25.51], [-2.88, -2.05, 27.77], [-8.88, 0.16, 27.94], [-3.31, -0.17, 7.43], [-5.26, -6.45, 7.68], [-3.16, -0.08, 10.13], [-5.44, -6.57, 10.38], [-7.4, -6.38, 13.37], [-1.06, 0.0, 13.61], [-7.4, -6.38, 16.07], [-1.06, 0.0, 16.32], [-3.17, 0.0, 19.24], [-5.29, -6.38, 19.48], [-3.17, 0.0, 21.94], [-5.29, -6.38, 22.19], [-6.8, -6.13, 25.17], [-4.98, -4.24, 25.51], [-7.32, -6.45, 28.28], [-1.45, 0.02, 28.91], [-11.76, -4.42, 7.43], [-9.49, -2.2, 7.68], [-11.61, -4.33, 10.13], [-9.67, -2.32, 10.38], [-3.17, -6.38, 13.37], [-9.51, -4.26, 13.61], [-3.17, -6.38, 16.07], [-9.51, -4.26, 16.32], [-11.63, -4.26, 19.24], [-9.51, -2.13, 19.48], [-11.63, -4.26, 21.94], [-9.51, -2.13, 22.19], [-11.09, -1.98, 25.26], [-9.18, 0.06, 25.37], [-11.09, -1.92, 28.3], [-9.22, -4.13, 28.6], [-7.02, 0.06, 53.04], [-9.36, 1.24, 53.02], [-9.78, -0.32, 52.06], [-8.05, -1.19, 51.89], [-10.16, -0.12, 50.22], [-3.39, -3.53, 50.09], [-7.19, 0.16, 49.08], [-9.13, 1.13, 49.03], [-7.01, 0.06, 46.94], [-9.31, 1.22, 46.88], [-9.73, -0.34, 45.87], [-8.05, -1.19, 45.73], [-10.16, -0.13, 44.07], [-3.39, -3.54, 43.94], [-7.2, 0.15, 42.92], [-9.13, 1.13, 42.87], [-7.01, 0.06, 40.77], [-9.31, 1.22, 40.71], [-9.73, -0.34, 39.7], [-8.05, -1.19, 39.56], [-10.16, -0.13, 37.9], [-3.39, -3.54, 37.77], [-7.2, 0.15, 36.75], [-9.13, 1.13, 36.7], [-6.34, 1.49, 34.89], [-8.59, 2.62, 34.84], [-9.06, 1.09, 33.7], [-7.37, 0.24, 33.67], [-9.43, 1.29, 31.85], [-2.69, -2.12, 31.71], [-6.4, 1.54, 30.97], [-8.18, 2.42, 30.67], [-2.79, -2.06, 53.04], [-5.14, -0.88, 53.02], [-5.55, -2.45, 52.06], [-3.82, -3.32, 51.89], [-5.93, -2.25, 50.22], [-7.61, -1.4, 50.09], [-2.96, -1.97, 49.08], [-4.9, -1.0, 49.03], [-2.79, -2.06, 46.94], [-5.08, -0.91, 46.88], [-5.5, -2.47, 45.87], [-3.82, -3.32, 45.73], [-5.93, -2.26, 44.07], [-7.62, -1.41, 43.94], [-2.97, -1.97, 42.92], [-4.9, -1.0, 42.87], [-2.79, -2.06, 40.77], [-5.08, -0.91, 40.71], [-5.5, -2.47, 39.7], [-3.82, -3.32, 39.56], [-5.93, -2.26, 37.9], [-7.62, -1.41, 37.77], [-2.97, -1.97, 36.75], [-4.9, -1.0, 36.7], [-2.1, -0.65, 34.89], [-4.35, 0.48, 34.84], [-4.75, -1.09, 33.72], [-3.05, -1.93, 33.56], [-5.23, -0.86, 31.96], [-6.93, 0.02, 31.92], [-2.39, -0.46, 30.83], [-4.32, 0.53, 30.79], [-8.43, -2.77, 53.04], [-10.77, -1.59, 53.02], [-11.19, -3.15, 52.06], [-9.46, -4.02, 51.89], [-11.57, -2.96, 50.22], [-4.8, -6.37, 50.09], [-8.6, -2.68, 49.08], [-10.54, -1.7, 49.03], [-8.42, -2.77, 46.94], [-10.72, -1.62, 46.88], [-11.14, -3.18, 45.87], [-9.46, -4.03, 45.73], [-11.57, -2.97, 44.07], [-4.8, -6.37, 43.94], [-8.61, -2.68, 42.92], [-10.54, -1.71, 42.87], [-8.42, -2.77, 40.77], [-10.72, -1.62, 40.71], [-11.14, -3.18, 39.7], [-9.46, -4.03, 39.56], [-11.57, -2.97, 37.9], [-4.8, -6.37, 37.77], [-8.61, -2.68, 36.75], [-10.54, -1.71, 36.7], [-7.74, -1.34, 34.9], [-10.0, -0.22, 34.84], [-10.41, -1.79, 33.76], [-8.73, -2.64, 33.64], [-10.85, -1.55, 32.0], [-4.08, -4.92, 31.9], [-7.9, -1.27, 30.96], [-9.75, -0.38, 30.75], [-4.2, -4.9, 53.04], [-6.54, -3.72, 53.02], [-6.96, -5.28, 52.06], [-5.23, -6.15, 51.89], [-7.34, -5.09, 50.22], [-9.02, -4.24, 50.09], [-4.37, -4.81, 49.08], [-6.31, -3.83, 49.03], [-4.2, -4.9, 46.94], [-6.49, -3.74, 46.88], [-6.91, -5.31, 45.87], [-5.23, -6.16, 45.73], [-7.34, -5.09, 44.07], [-9.03, -4.25, 43.94], [-4.38, -4.81, 42.92], [-6.31, -3.84, 42.87], [-4.2, -4.9, 40.77], [-6.49, -3.74, 40.71], [-6.91, -5.31, 39.7], [-5.23, -6.16, 39.56], [-7.34, -5.09, 37.9], [-9.03, -4.25, 37.77], [-4.38, -4.81, 36.75], [-6.31, -3.84, 36.7], [-3.51, -3.47, 34.88], [-5.76, -2.33, 34.84], [-6.22, -3.88, 33.72], [-4.54, -4.72, 33.65], [-6.66, -3.67, 31.91], [-8.38, -2.84, 31.84], [-3.74, -3.42, 30.79], [-5.89, -2.27, 30.7], [-9.84, -5.61, 53.04], [-12.18, -4.43, 53.02], [-8.37, 2.52, 52.06], [-6.64, 1.65, 51.89], [-8.75, 2.71, 50.22], [-1.98, -0.7, 50.09], [-10.01, -5.52, 49.08], [-11.95, -4.54, 49.03], [-9.83, -5.61, 46.94], [-12.13, -4.45, 46.88], [-8.32, 2.49, 45.87], [-6.64, 1.65, 45.73], [-8.75, 2.71, 44.07], [-1.98, -0.7, 43.94], [-10.02, -5.52, 42.92], [-11.95, -4.55, 42.87], [-9.83, -5.61, 40.77], [-12.13, -4.45, 40.71], [-8.32, 2.49, 39.7], [-6.64, 1.65, 39.56], [-8.75, 2.71, 37.9], [-1.98, -0.7, 37.77], [-10.02, -5.52, 36.75], [-11.95, -4.55, 36.7], [-9.15, -4.19, 34.91], [-11.41, -3.06, 34.85], [-11.83, -4.62, 33.74], [-10.13, -5.44, 33.64], [-8.06, 4.03, 31.94], [-5.52, -7.86, 31.91], [-9.43, -4.05, 30.78], [-11.45, -3.04, 30.78], [-5.61, -7.74, 53.04], [-7.95, -6.56, 53.02], [-4.14, 0.39, 52.06], [-2.41, -0.48, 51.89], [-4.52, 0.58, 50.22], [-6.2, 1.43, 50.09], [-5.78, -7.65, 49.08], [-7.72, -6.67, 49.03], [-5.61, -7.74, 46.94], [-7.9, -6.58, 46.88], [-4.09, 0.36, 45.87], [-2.41, -0.48, 45.73], [-4.52, 0.58, 44.07], [-6.21, 1.43, 43.94], [-5.79, -7.65, 42.92], [-7.72, -6.67, 42.87], [-5.61, -7.74, 40.77], [-7.9, -6.58, 40.71], [-4.09, 0.36, 39.7], [-2.41, -0.48, 39.56], [-4.52, 0.58, 37.9], [-6.21, 1.43, 37.77], [-5.79, -7.65, 36.75], [-7.72, -6.67, 36.7], [-4.92, -6.3, 34.91], [-7.17, -5.18, 34.86], [-7.6, -6.73, 33.76], [-5.92, -7.59, 33.67], [-8.0, -6.44, 31.98], [-9.71, -5.61, 31.86], [-5.02, -6.28, 30.97], [-6.82, -5.35, 30.75]], "largest_force_eV_per_A": 0.022}, "notes_on_the_results": {"warnings": ["The slab of ScAlN₂ carries a field, by which its levels are put 0.24 eV lower at the interface than in its middle. The values are less sure for that.", "The joined cell has rearranged, moving an atom of N in ScAlN₂ by 1.7 Å, and another search could end elsewhere.", "Alone, the slab of ScAlN₂ has rearranged, moving an atom of N by 1.6 Å, much as in the joined cell. Its bare levels are that slab's, and the work is measured against it."]}, "run_times": ["structure search with the learned potential PET-MAD and D3 (272 atoms): 706 s on 16 vCPUs (AMD EPYC).", "r²SCAN+rVV10 potentials and edges of a bulk crystal in our DFT code, 2 runs (4 to 8 atoms): 4 to 6 s each on 16 vCPUs (AMD EPYC).", "HSE06 band edges of a bulk crystal in our DFT code, 2 runs (4 to 8 atoms): 5 to 9 s each on 16 vCPUs (AMD EPYC).", "r²SCAN+rVV10 relaxation of a slab in our DFT code, 3 runs (80 to 272 atoms): 207 to 2,288 s each on 16 vCPUs (Intel Xeon).", "r²SCAN+rVV10 single point of a slab in our DFT code, 3 runs (80 to 272 atoms): 44 to 361 s each on 16 vCPUs (AMD EPYC)."]}